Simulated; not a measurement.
{"material": "Cmcm VB(010) on Ia-3 Dy₂O₃(110)", "family": "metals on semiconductors and insulators", "design": {"substrate": "Dy2O3", "film": "VB", "fit": 1}, "method": "One abrupt interface between two stoichiometric slabs in vacuum, at 0 K, with the film strained to the substrate. Indices are on the axes of each space group's standard setting. Each crystal was relaxed beforehand in r²SCAN+rVV10 in VASP. The learned potential PET-MAD ranked its faces and endings, and with D3 chose the arrangement, and but for magnetic metals and some other magnets set the film's thinning and inner displacements and each slab's far face, which DFT holds as they are. r²SCAN+rVV10 in our DFT code (PAW, 480 eV, dipole correction) relaxed up to 6 Å on each side of the interface, and the same atoms of each slab alone, for up to three pairs of endings. The values are those of the pair with the highest work of separation less the cost of its two cuts, which is the potential's less what the bare slabs gain in DFT. Band edges are those of the unstrained bulk crystals in HSE06, plus any spin–orbit shift from r²SCAN in VASP, lined up by the atoms' potentials in each slab's middle, and followed to the interface along any field there.", "check_against_measurements": {"summary": "The barriers were compared with published measurements on 249 pairs, whatever face was measured and with a pair's two barriers related by its measured gap, and were 0.45 eV off for electrons and 0.53 for holes (root mean square), with the largest misses on wide gaps. Their differences between two substrates under one metal beat predicting none, though for electrons only narrowly without the gaps of over 5 eV, but those between two metals on one substrate didn't: they were 0.44 eV off against 0.38, though 70% of those measured at 0.2 eV or more had the right sign. The works were compared with those of 62 pairs, mostly from liquid drops on ceramics or glass and then raised by 28% (the median by which the solid metals' calculated surface energies exceed their liquids' measured surface tensions), and were 0.76 J/m² too high on average, most of all on nitrides, SiC and diamond, and their differences were worse than predicting none (1.04 against 0.54 J/m²). The dipole is unchecked. Where two metals' barriers were calculated to differ by 0.65 eV or more, the measured difference was typically a third of that, so a ranking of metals is the calculation's, and may not hold in real contacts. The 25 electron barriers that were calculated at 0.6 eV or less, with 1.5 eV or more for holes, were 0.5 eV too low on average. About a fifth of the library was added after this comparison: most of its magnets, ordered alloys and semimetals, every crystal of over 24 atoms, and those with Pr, Nd or a noble gas. Eleven electron barriers with those metals, seven of them Cr's, were then 0.77 eV off, or 0.43 without Cr on BN, which was 2.2 eV too low. Three more were stopped unfinished.", "properties": {"electron barrier": {"bar": "missed, with an error in a change of substrate of 0.63 eV, against a bar of 0.40 and 1.31 for predicting no change", "least_change_taken_as_resolved": "0.65 eV"}, "hole barrier": {"bar": "missed, with an error in a change of substrate of 0.80 eV, against a bar of 0.40 and 1.71 for predicting no change", "least_change_taken_as_resolved": "0.8 eV"}}, "failed": {"a barrier's change between two metals on one substrate": "an error of 0.44 eV, against a bar of 0.40 and 0.38 for predicting no change", "work of separation": "an error in a change of 1.04 J/m², against a bar of 0.45 and 0.54 for predicting no change"}}, "known_limit": "Against measurements of liquid metals on crystals with a gap, this method's works of separation did worse than predicting no change. They are those of ideal, clean faces, and can be many times the measured ones, above all on diamond, SiC and nitrides. Where our DFT code holds a lanthanide's 4f shell in the core, it uses pslibrary's PAW files with an added f projector. That projector was set by agreement with VASP, so a repeat in VASP isn't wholly independent.", "warnings": ["The 4f electrons of Dy are held in the core, as for a trivalent atom, by pslibrary's PAW files with an added f projector that was set by agreement with VASP.", "Only those faces of Dy₂O₃ that have small cells were tried, so it may have one of lower energy.", "Nothing tests how far the two crystals would react in time, or whether this interface could be grown. Other faces, endings or oxygen contents can give very different values."], "substrate": {"formula": "Dy2O3", "space_group": "Ia-3", "lattice_lengths_A": [10.57, 10.57, 10.57], "face": "(110)", "cells_in_the_ending": 1, "outer_planes_before_relaxing": "Dy₃O₃, DyO₃ at 0.4 Å, DyO₃ at 1.9 Å, Dy₃O₂ at 2.2 Å", "on_the_relaxed_bare_face": "each element's outermost atom lies at a depth of 0.0 Å for O and 0.0 Å for Dy", "hse06_gap_eV": 5.49, "r2scan_rvv10_gap_without_spin_orbit_coupling_eV": 4.43, "spin_orbit_coupling_included": true, "bare_ionisation_energy_eV": 5.86, "bare_electron_affinity_eV": 0.37}, "film": {"formula": "VB", "space_group": "Cmcm", "lattice_lengths_A": [3.031, 7.999, 2.955], "face": "(010)", "cells_in_the_ending": 1, "outer_planes_before_relaxing": "V, B at 0.7 Å, B at 1.7 Å, V at 2.4 Å", "on_the_relaxed_bare_face": "each element's outermost atom lies at a depth of 0.0 Å for V and 0.6 Å for B", "note": "The lattice lengths are the unstrained crystal's, and the bare levels the strained film's.", "bare_work_function_eV": 4.08}, "fit": "9 cells of VB(010) on 1 of Dy₂O₃(110), with [10-3] along [1-1-1], in 79.0 Å² and 208 atoms; the film is strained by +0.7% and −2.7% in the plane and +0.3% along its normal", "values": {"electron_barrier_eV": 1.18, "hole_barrier_eV": 4.31, "work_of_separation_J_per_m2": 1.95, "shortest_distance_across_A": 1.82, "interface_dipole_eV": 2.53}, "standard_errors": {"work_of_separation_J_per_m2": 0.03, "electron_barrier_eV": 0.12, "hole_barrier_eV": 0.12, "interface_dipole_eV": 0.02, "shortest_distance_across_A": 0.01}, "definitions": {"electron_barrier_eV": "The substrate's conduction edge less the Fermi level.", "hole_barrier_eV": "The Fermi level less the substrate's valence edge.", "work_of_separation_J_per_m2": "The energy to part the interface into two relaxed slabs, with the film still strained.", "shortest_distance_across_A": "The shortest distance between an atom of the substrate and one of the film.", "interface_dipole_eV": "How far joining raises the film's levels against the substrate's, from where a common vacuum level puts them.", "standard_errors": "Rough allowances for tied endings, a field in a slab, charge in r²SCAN's bands or a semimetal's gap on the k-mesh. They aren't statistical, and leave out the method's own error."}, "search": ["the learned potential PET-MAD, with D3's dispersion, relaxed 64 placings of 4 pairs of endings, and has a work of separation of 2.17 J/m² for this one", "Dy₂O₃ ends, before relaxing and in one cell of its face, in Dy₃O₃, DyO₃ at 0.4 Å, DyO₃ at 1.9 Å, Dy₃O₂ at 2.2 Å", "VB ends, before relaxing and in one cell of its face, in V, B at 0.7 Å, B at 1.7 Å, V at 2.4 Å", "the potential has no spin, and was given Y in place of Dy"], "other_endings": ["in the same DFT with Dy₂O₃ ending in DyO₃, Dy₃O₂ at 0.4 Å, O at 0.6 Å, Dy₃O₃ at 2.1 Å, which ranks 0.07 J/m² behind: electron barrier 0.94 eV, hole barrier 4.55 eV, dipole +2.57 eV and work of separation 1.88 J/m², with a bare ionisation energy of 6.06 eV for Dy₂O₃ and V–O nearest across (its joined cell's furthest atom, of Dy, moved 0.63 Å; less sure, for a field in a slab)", "in the same DFT with Dy₂O₃ ending in DyO₃, Dy₃O₂ at 0.4 Å, O at 0.6 Å, Dy₃O₃ at 2.1 Å and VB ending in B, V at 0.7 Å, V at 2.3 Å, B at 3.0 Å, which ranks 0.85 J/m² behind: electron barrier 2.07 eV, hole barrier 3.42 eV, dipole +2.72 eV and work of separation 1.41 J/m², with a bare ionisation energy of 6.06 eV for Dy₂O₃, a bare work function of 5.36 eV for VB and V–O nearest across (its joined cell's furthest atom, of V, moved 0.91 Å)", "another pair of endings ties with the first, in this ranking or in the potential's alone, so its values could have come first"], "bonding": "shortest distance across 1.82 Å (V–O, the film's atom first); contacts within 1.17 times their covalent radii and 0.7 Å of both atoms' shortest: V–O 7.6 per nm² at 1.82–2.31 Å, V–Dy 5.1 per nm² at 2.71–3.20 Å, B–Dy 5.1 per nm² at 2.80–3.13 Å", "structure": {"cell_A": [[9.154, 0.0, 0.0], [-3.051, 8.63, 0.0], [0.0, 0.0, 43.2]], "symbols": "O Dy O O Dy Dy O O Dy O Dy O O O Dy Dy O O O Dy O Dy O O Dy Dy O O Dy O Dy O O O Dy Dy O O O Dy O Dy O O Dy Dy O O Dy O Dy O O O Dy Dy O O O Dy O Dy O O Dy Dy O O Dy O Dy O O O Dy Dy O O O Dy O Dy O O Dy Dy O O Dy O Dy O O O Dy Dy O O O Dy V B B V V B B V V B B V V B B V V B B V V B B V V B B V V B B V V B B V V B B V V B B V V B B V V B B V V B B V V B B V V B B V V B B V V B B V V B B V V B B V V B B V V B B V V B B V V B B V V B B V V B B V V B B V", "substrate_atoms": 100, "positions_from_the_learned_potential_A": [[0.85, 4.25, 6.9], [4.31, 0.21, 7.09], [3.82, 2.33, 6.96], [6.64, 5.92, 7.12], [1.54, 2.22, 7.27], [4.6, 6.52, 7.3], [2.44, 6.97, 7.16], [-0.66, 1.95, 7.47], [-1.24, 4.16, 7.44], [2.26, 0.02, 7.51], [1.72, 5.34, 8.61], [5.24, 7.82, 8.85], [5.24, 0.81, 8.91], [4.03, 5.22, 8.89], [4.4, 2.99, 9.0], [-1.71, 7.25, 8.92], [6.59, 3.38, 9.15], [2.08, 3.1, 9.19], [-0.47, 5.39, 9.15], [7.47, 1.25, 9.25], [-0.73, 8.53, 10.56], [4.37, 6.62, 10.68], [2.05, 6.43, 10.64], [-0.46, 2.31, 10.83], [-1.51, 4.32, 10.9], [1.52, 8.63, 10.91], [6.58, 6.33, 10.96], [4.05, 2.21, 11.13], [1.73, 2.02, 11.13], [6.84, 0.07, 11.22], [-1.33, 7.41, 12.53], [6.58, 3.23, 12.6], [4.05, 5.57, 12.61], [-0.47, 5.25, 12.69], [1.72, 5.67, 12.77], [7.82, 1.36, 12.77], [2.05, 3.46, 12.84], [0.85, 7.83, 12.92], [0.85, 0.8, 12.93], [4.38, 3.38, 13.01], [3.9, 8.62, 14.32], [7.43, 4.45, 14.39], [-2.32, 6.71, 14.4], [3.78, 1.84, 14.55], [4.58, 6.47, 14.63], [1.53, 2.16, 14.63], [-0.73, 2.48, 14.72], [2.32, 6.24, 14.87], [1.72, 8.49, 14.88], [5.25, 4.32, 14.95], [7.82, 0.94, 16.26], [2.2, 3.51, 16.34], [-0.85, 5.11, 16.35], [1.0, 0.86, 16.43], [-1.72, 7.27, 16.5], [4.38, 2.96, 16.5], [0.47, 7.7, 16.58], [5.11, 7.37, 16.66], [5.63, 1.09, 16.67], [1.33, 5.53, 16.74], [5.38, 4.23, 18.05], [1.33, 2.3, 18.13], [8.16, 2.11, 18.14], [2.58, 6.61, 18.28], [4.58, 0.0, 18.37], [-1.53, 4.32, 18.37], [3.53, 2.02, 18.46], [-2.05, 6.52, 18.6], [4.77, 6.33, 18.61], [0.73, 4.4, 18.69], [4.77, 3.09, 19.98], [0.48, 7.54, 20.12], [0.99, 1.21, 20.08], [5.6, 0.93, 20.22], [7.8, 1.32, 20.18], [1.73, 5.68, 20.2], [5.1, 7.72, 20.41], [6.97, 3.52, 20.47], [3.91, 5.1, 20.46], [-1.74, 7.66, 20.44], [0.9, 4.32, 21.77], [4.33, 0.12, 21.9], [3.74, 2.39, 21.89], [6.82, 6.07, 22.08], [1.49, 2.13, 22.08], [4.58, 6.37, 22.16], [2.4, 6.85, 22.23], [8.42, 1.85, 22.24], [-1.2, 4.13, 22.43], [2.16, 0.02, 22.39], [1.74, 5.23, 23.69], [5.23, 7.66, 24.02], [5.06, 0.86, 23.98], [3.89, 4.94, 23.99], [4.82, 3.05, 23.72], [-1.75, 7.32, 23.85], [6.95, 3.21, 24.2], [1.21, 3.08, 24.15], [-0.35, 5.7, 24.14], [7.25, 0.89, 23.81], [6.09, 1.75, 36.3], [7.95, 0.79, 35.72], [6.6, 0.31, 34.71], [5.41, 7.99, 34.02], [6.6, 0.31, 32.39], [7.44, 2.23, 31.72], [6.09, 1.75, 30.71], [7.95, 0.8, 30.04], [6.08, 1.75, 28.39], [7.95, 0.8, 27.7], [6.61, 0.35, 26.68], [5.4, 7.97, 26.04], [4.05, 7.51, 36.3], [5.92, 6.54, 35.72], [4.56, 6.07, 34.71], [6.43, 5.11, 34.02], [4.56, 6.07, 32.39], [5.41, 7.99, 31.72], [4.05, 7.51, 30.71], [5.92, 6.55, 30.04], [4.06, 7.52, 28.38], [5.93, 6.54, 27.7], [4.59, 6.06, 26.75], [6.44, 5.0, 26.09], [5.07, 4.63, 36.3], [6.94, 3.67, 35.72], [5.58, 3.19, 34.71], [7.44, 2.23, 34.02], [5.58, 3.19, 32.39], [6.43, 5.11, 31.72], [5.07, 4.63, 30.71], [6.94, 3.67, 30.05], [5.07, 4.63, 28.4], [6.92, 3.67, 27.75], [5.54, 3.16, 26.73], [7.44, 2.35, 26.1], [3.38, 0.79, 36.3], [2.19, 8.46, 35.72], [0.83, 7.98, 34.71], [2.7, 7.03, 34.02], [0.83, 7.99, 32.39], [4.73, 1.27, 31.72], [3.38, 0.79, 30.71], [2.19, 8.46, 30.04], [3.37, 0.79, 28.39], [2.19, 8.49, 27.7], [0.84, 7.95, 26.72], [2.74, 7.03, 26.15], [1.34, 6.55, 36.3], [3.21, 5.58, 35.72], [1.85, 5.11, 34.71], [3.72, 4.15, 34.02], [1.85, 5.11, 32.39], [2.7, 7.03, 31.72], [1.34, 6.55, 30.71], [3.21, 5.59, 30.04], [1.35, 6.54, 28.39], [3.21, 5.58, 27.72], [1.84, 5.09, 26.67], [3.74, 4.22, 26.07], [2.36, 3.67, 36.3], [4.22, 2.71, 35.72], [2.87, 2.23, 34.71], [4.73, 1.27, 34.02], [2.87, 2.23, 32.39], [3.72, 4.15, 31.72], [2.36, 3.67, 30.71], [4.22, 2.71, 30.04], [2.36, 3.67, 28.39], [4.22, 2.7, 27.71], [2.87, 2.26, 26.72], [4.69, 1.2, 25.98], [-2.39, 8.46, 36.3], [-0.52, 7.5, 35.72], [-1.88, 7.03, 34.71], [-0.01, 6.07, 34.02], [-1.88, 7.03, 32.39], [2.02, 0.31, 31.72], [-2.39, 8.46, 30.71], [-0.52, 7.51, 30.04], [-2.39, 8.46, 28.38], [-0.52, 7.48, 27.72], [-1.88, 7.0, 26.67], [-0.02, 6.05, 26.04], [-1.37, 5.59, 36.3], [0.49, 4.63, 35.72], [-0.86, 4.15, 34.71], [1.0, 3.19, 34.02], [-0.86, 4.15, 32.39], [-0.01, 6.07, 31.72], [-1.37, 5.59, 30.71], [0.5, 4.63, 30.04], [-1.37, 5.59, 28.4], [0.52, 4.62, 27.71], [-0.83, 4.15, 26.78], [1.02, 3.12, 25.93], [-0.35, 2.71, 36.3], [1.51, 1.75, 35.72], [0.15, 1.27, 34.71], [2.02, 0.31, 34.02], [0.16, 1.27, 32.39], [1.0, 3.19, 31.72], [-0.35, 2.71, 30.71], [1.51, 1.75, 30.04], [-0.35, 2.71, 28.41], [1.5, 1.78, 27.73], [0.15, 1.27, 26.71], [2.06, 0.33, 26.2]], "relaxed_positions_A": [[0.85, 4.25, 6.9], [4.31, 0.21, 7.09], [3.82, 2.33, 6.96], [6.64, 5.92, 7.12], [1.54, 2.22, 7.27], [4.6, 6.52, 7.3], [2.44, 6.97, 7.16], [-0.66, 1.95, 7.47], [-1.24, 4.16, 7.44], [2.26, 0.02, 7.51], [1.72, 5.34, 8.61], [5.24, 7.82, 8.85], [5.24, 0.81, 8.91], [4.03, 5.22, 8.89], [4.4, 2.99, 9.0], [-1.71, 7.25, 8.92], [6.59, 3.38, 9.15], [2.08, 3.1, 9.19], [-0.47, 5.39, 9.15], [7.47, 1.25, 9.25], [-0.73, 8.53, 10.56], [4.37, 6.62, 10.68], [2.05, 6.43, 10.64], [-0.46, 2.31, 10.83], [-1.51, 4.32, 10.9], [1.52, 8.63, 10.91], [6.58, 6.33, 10.96], [4.05, 2.21, 11.13], [1.73, 2.02, 11.13], [6.84, 0.07, 11.22], [-1.33, 7.41, 12.53], [6.58, 3.23, 12.6], [4.05, 5.57, 12.61], [-0.47, 5.25, 12.69], [1.72, 5.67, 12.77], [7.82, 1.36, 12.77], [2.05, 3.46, 12.84], [0.85, 7.83, 12.92], [0.85, 0.8, 12.93], [4.38, 3.38, 13.01], [3.9, 8.62, 14.32], [7.43, 4.45, 14.39], [-2.32, 6.71, 14.4], [3.78, 1.84, 14.55], [4.58, 6.47, 14.63], [1.53, 2.16, 14.63], [-0.73, 2.48, 14.72], [2.32, 6.24, 14.87], [1.72, 8.49, 14.88], [5.25, 4.32, 14.95], [7.82, 0.94, 16.26], [2.2, 3.51, 16.34], [-0.85, 5.11, 16.35], [1.0, 0.86, 16.43], [-1.72, 7.27, 16.5], [4.38, 2.96, 16.5], [0.47, 7.7, 16.58], [5.11, 7.37, 16.66], [5.63, 1.09, 16.67], [1.33, 5.53, 16.74], [5.38, 4.23, 18.05], [1.33, 2.3, 18.13], [8.16, 2.11, 18.14], [2.58, 6.61, 18.28], [4.58, 0.0, 18.37], [-1.53, 4.32, 18.37], [3.53, 2.02, 18.46], [-2.05, 6.52, 18.6], [4.77, 6.33, 18.61], [0.73, 4.4, 18.69], [4.79, 3.1, 20.0], [0.47, 7.55, 20.09], [0.99, 1.22, 20.06], [5.6, 0.93, 20.17], [7.8, 1.33, 20.2], [1.73, 5.69, 20.23], [5.1, 7.73, 20.36], [6.98, 3.52, 20.41], [3.9, 5.11, 20.41], [-1.74, 7.67, 20.46], [0.87, 4.33, 21.75], [4.35, 0.14, 21.9], [3.72, 2.38, 21.85], [6.83, 6.1, 22.02], [1.5, 2.14, 22.1], [4.57, 6.39, 22.17], [2.36, 6.83, 22.19], [8.42, 1.89, 22.23], [-1.24, 4.14, 22.42], [2.17, 0.02, 22.41], [1.74, 5.22, 23.67], [5.24, 7.68, 23.95], [5.01, 0.89, 23.98], [3.9, 5.0, 23.93], [4.81, 3.09, 23.7], [-1.74, 7.3, 23.85], [6.96, 3.25, 24.21], [1.34, 3.07, 24.15], [-0.37, 5.65, 24.13], [7.23, 0.91, 23.8], [6.1, 1.73, 36.31], [7.96, 0.77, 35.73], [6.6, 0.29, 34.72], [5.42, 7.97, 34.04], [6.61, 0.29, 32.4], [7.45, 2.21, 31.73], [6.1, 1.73, 30.72], [7.96, 0.78, 30.05], [6.09, 1.73, 28.4], [7.95, 0.79, 27.69], [6.61, 0.33, 26.67], [5.41, 7.98, 26.01], [4.06, 7.49, 36.31], [5.93, 6.52, 35.73], [4.57, 6.05, 34.72], [6.44, 5.09, 34.04], [4.57, 6.05, 32.4], [5.42, 7.97, 31.73], [4.06, 7.49, 30.72], [5.93, 6.53, 30.05], [4.06, 7.5, 28.38], [5.94, 6.53, 27.68], [4.6, 6.04, 26.74], [6.44, 4.98, 26.07], [5.08, 4.61, 36.31], [6.94, 3.65, 35.73], [5.59, 3.17, 34.72], [7.45, 2.21, 34.04], [5.59, 3.17, 32.4], [6.44, 5.09, 31.73], [5.08, 4.61, 30.72], [6.95, 3.65, 30.05], [5.08, 4.6, 28.41], [6.93, 3.65, 27.74], [5.55, 3.15, 26.74], [7.44, 2.33, 26.09], [3.38, 0.77, 36.31], [2.2, 8.44, 35.73], [0.84, 7.96, 34.72], [2.71, 7.01, 34.04], [0.84, 7.97, 32.4], [4.74, 1.25, 31.73], [3.38, 0.77, 30.72], [2.2, 8.44, 30.05], [3.37, 0.77, 28.41], [2.19, 8.47, 27.69], [0.85, 7.94, 26.71], [2.74, 7.0, 26.14], [1.35, 6.53, 36.31], [3.22, 5.56, 35.73], [1.86, 5.09, 34.72], [3.72, 4.13, 34.04], [1.86, 5.09, 32.4], [2.71, 7.01, 31.73], [1.35, 6.53, 30.72], [3.21, 5.57, 30.04], [1.36, 6.53, 28.39], [3.22, 5.55, 27.71], [1.85, 5.07, 26.67], [3.74, 4.17, 26.08], [2.37, 3.65, 36.31], [4.23, 2.69, 35.73], [2.88, 2.21, 34.72], [4.74, 1.25, 34.04], [2.88, 2.21, 32.4], [3.72, 4.13, 31.73], [2.37, 3.65, 30.72], [4.23, 2.69, 30.05], [2.36, 3.65, 28.4], [4.22, 2.69, 27.72], [2.88, 2.23, 26.75], [4.7, 1.21, 25.95], [-2.38, 8.44, 36.31], [-0.51, 7.48, 35.73], [-1.87, 7.01, 34.72], [-0.01, 6.05, 34.04], [-1.87, 7.01, 32.4], [2.03, 0.29, 31.73], [-2.38, 8.44, 30.72], [-0.51, 7.49, 30.04], [-2.38, 8.44, 28.39], [-0.51, 7.47, 27.7], [-1.88, 6.99, 26.63], [-0.0, 6.04, 26.02], [-1.36, 5.57, 36.31], [0.5, 4.61, 35.73], [-0.85, 4.13, 34.72], [1.01, 3.17, 34.04], [-0.85, 4.13, 32.4], [-0.01, 6.05, 31.73], [-1.36, 5.57, 30.72], [0.5, 4.61, 30.05], [-1.36, 5.57, 28.39], [0.52, 4.61, 27.7], [-0.83, 4.13, 26.78], [1.03, 3.09, 25.94], [-0.35, 2.69, 36.31], [1.52, 1.73, 35.73], [0.16, 1.25, 34.72], [2.03, 0.29, 34.04], [0.16, 1.25, 32.4], [1.01, 3.17, 31.73], [-0.34, 2.69, 30.72], [1.52, 1.73, 30.06], [-0.35, 2.7, 28.42], [1.51, 1.76, 27.75], [0.15, 1.28, 26.73], [2.03, 0.34, 26.19]], "largest_force_eV_per_A": 0.056}, "run_times": ["structure search with the learned potential PET-MAD and D3 (208 atoms): 433 s on 16 vCPUs (AMD EPYC).", "r²SCAN+rVV10 potentials and edges of a bulk crystal in our DFT code (40 atoms): 9 s on 16 vCPUs (AMD EPYC).", "HSE06 band edges of a bulk crystal in our DFT code (40 atoms): 116 s on 60 vCPUs (AMD EPYC).", "r²SCAN+rVV10 relaxation of a slab in our DFT code, 7 runs (100 to 208 atoms): 57 to 1,030 s each on 16 vCPUs (AMD EPYC, Intel Xeon).", "r²SCAN+rVV10 single point of a slab in our DFT code, 7 runs (100 to 208 atoms): 57 to 1,105 s each on 16 vCPUs (Intel Xeon)."]}